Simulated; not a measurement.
{"series": "Thermal ALD from Rh(C2H4)2Cp and O3", "what_changes": "the film or its face", "about": "These values are gathered from the members' own records, and the series may have further members that aren't given here. A pair of members is compared in the methods that have both. The methods disagree on it if two put it in opposite orders, each by more than any stated margin, and it's otherwise too close to tell if one is within that margin. Signs are counted likewise. A percentage is null where the mean size is within the margin. Agreement between methods doesn't show that they're right.", "quantities": [{"quantity": "the lowest temperature at which the film grows, limited or not, in K", "methods_and_checks": ["Our own mean-field simulations of thermal ALD on one face of the film, every 25 °C from 50 to 650 °C, with rate constants from plane-wave DFT: rev-vdW-DF2's structures and vibrations, and each functional's single points. Doses are 10 Pa of the precursor for 2 s and 100 Pa of each co-reactant for 10 s. optB88-vdW is close kin to rev-vdW-DF2, and RPBE has no dispersion, which can give a molecule a false barrier to landing. The model has only the film's own surface and buries free carbon only where a quantity says so, so it can miss the decomposition that ends a real window. It assumes that by-products never return, so that an uphill cycle can run, that a dose of Si or B limits itself, and that just one layer of a compound film can react in a cycle, and mixes freely. It also assumes that H and a co-reactant's own species don't crowd the precursor's, though in DFT's layers they do. Many windows rest on that, so a note gives rev-vdW-DF2's value with shared crowding where it differs. Each cycle has its own list of steps, whose choice can change a carbon-bearing precursor's growth hundreds of times, and decide whether there is any. A full layer can jam, since a step's products need their whole size in it, which can give a false lack of growth. Growth can be very sensitive to those sizes: making one residue 7% smaller cut one cycle's a hundredfold, and giving fragments that differ only in H their own sizes, in place of one, moved some onsets by over 200 K, in several functionals alike. Growth counts as the film's where it's near its composition, the precursor doesn't go on depositing with its residues, and no one foreign solid stays favoured, with over one atom a nm² of its foreign elements on the face, through all the doses (in unlimited growth, the precursor's) of the last cycle, or of most of the last ones where they swing. One usually is after some dose, so a real film may be impure. Growth doesn't count as self-limited where a longer dose of the precursor, or of a co-reactant with Al or Zn, was found to raise the deposit steeply, to several layers. All four functionals put every checked deposition from a halide, a carbonyl or RuO4 too far uphill, by about half of its enthalpy's mean size, so a lack of growth, or etching, may be false even where they agree. This model missed our pass mark against published processes (70% of each outcome right, and temperatures within 50 K, better than guessing their median and 75% in order). So did an earlier version, whose cases guided its changes. It ran at its own doses, on flat faces, and is fitted to no case, but wasn't built blind to any. Growth counted, self-limited or not, at any temperature that the paper tried, unless one foreign solid stayed favoured. The figures are rev-vdW-DF2's. Its new cases are too few for a pass. Of 6 processes that grew the metal, it grew it in 3, but all of those are just old cases with one more dose. In 6 that grew an oxide or a nitride, it grew no metal, but nothing else either. For 7 precursors, its temperatures of decomposition were a mean 219 K from the published ones (42% of the absolute temperature; +162 K with its sign), or 120 K (23%; +40 K) if their carbon can become graphite, against 85 K for guessing their median. Many of the published ones are only upper bounds, and one is disputed. On the old cases, which are no test of the changes, it grew the metal in 19 of the 24 that did (RPBE in 4, and rev-vdW-DF2 in 2 if every adsorbate crowds every other), and wrongly in 3 of the 11 that didn't. It was off by 78 K (16%; +58 K) in 18 lowest reported temperatures of growth, against 47 K for guessing, and by 267 K (50%; +255 K) in 8 of decomposition, or 126 K (24%; +37 K) with graphite, against 86 K. Temperatures outside 50 to 650 °C count as those ends, and without graphite 9 of the 15 precursors didn't decompose below 650 °C. Most of the processes that grew the metal burn the ligands of Ru, Rh or Ir, and none confirms the model's growth from a chloride, or of a silicide or an aluminide. The model also missed our pass mark on published processes for Co, Cu, Ni, Pt, W and four nitrides, with no silicide or aluminide among them. They were listed beforehand, but the model was then changed after runs on closely related cycles, and a few weren't calculated. In rev-vdW-DF2 it grew the metal in 13 of 15 that did (7 if every adsorbate crowds every other, and 4 in RPBE), though two of those were only a Cu precursor's own decomposition. The count stayed at 13 until more of nitrogen's steps were added, which made it 14, but that came after these results had been seen, so the gain is no test. It grew the metal in just 2 of 12 more that had been set aside as poorer tests. It grew a conducting nitride in 2 of 10 that did, and only from 450 °C. Of 28 that gave an oxide, another nitride or nothing, it wrongly grew the conductor in 11 (4 with that crowding), and nothing in 14. With O₂ or O₃ as the only co-reactant, all 12 processes of Co, Cu, Ni and W really gave oxides, but it gave the metal in 7. It was off by a mean 122 K (23% of the absolute temperature; +89 K with its sign) in 11 lowest reported temperatures of growth, most of all on the nitrides, against 79 K for guessing their median. In 11 temperatures of decomposition, many only bounds and none on Cu or Ni, it was off by 264 K (51%; +264 K), or 135 K (26%; +84 K) with graphite, against 66 K. Those figures count as 650 °C the 2 that didn't grow below that, and the 7 that didn't decompose (1 with graphite)."], "members": [{"member": "Rh(100)", "note": "With shared crowding, 648 K. At 275 °C rev-vdW-DF2 favours solid C after Rh(C2H4)2Cp, by 0.68 eV an atom; and RhO2 after O3, by 0.46 eV an atom. The model keeps such atoms on top, for another dose to remove, so a real film may be less pure, or that solid. As the precursor lands, a ligand already lets go of much of its hold on the metal, so its binding includes that, and its first barriers aren't those of the whole molecule. Whether a search finds such a form is partly chance, and can make similar precursors' binding differ by over 2 eV. The precursor's carbon has no sink in the model's main runs, so any that stays shuts the face, and limits the growth by assumption. A lack of deposition by the precursor alone, or a window's upper end, is therefore no sign that it's stable. In the other limit, if its carbon can also become graphite with no barrier, which may be too easy, the precursor alone first goes on depositing at 225 °C in rev-vdW-DF2. Only bare C atoms and chains become graphite, so any other fragments can jam the face, and delay that by over 100 K. RhO2 leaves as fast as its vapour pressure in the model allows at 350 to 450 °C in RPBE. That rate is an upper bound, and the pressure can be several powers of ten off, so any etching, onset or end of growth there is unsure. Up to 400 °C the film is etched as RhO2 in only some functionals (400 °C in RPBE), so that may be their error. At 400 °C that gas's vapour pressure is about 1e-16 Pa in rev-vdW-DF2, 1e-21 Pa in r²SCAN+rVV10, 1e-17 Pa in optB88-vdW and 1e-4 Pa in RPBE. Near or below the simulated amounts of O*, DFT's layers rebuild the face or react, so their saturation is unsure, and a real face may go on reacting.", "rev-vdW-DF2": 398.0, "r²SCAN+rVV10": 423.0, "optB88-vdW": 423.0, "RPBE": 423.0}, {"member": "Rh(111)", "note": "None up to 923 K in RPBE. With shared crowding, 773 K. The cycles already deposit from 373 K in rev-vdW-DF2 (solid RhO2), 373 K in r²SCAN+rVV10 (solid RhO2) and 373 K in optB88-vdW (solid RhO2), and only the favouring of that solid keeps this from counting. How much of it would form wasn't calculated. At 275 °C rev-vdW-DF2 favours solid C after Rh(C2H4)2Cp, by 0.69 eV an atom; and RhO2 after O3, by 1.21 eV an atom. The model keeps such atoms on top, for another dose to remove, so a real film may be less pure, or that solid. Its outcome depends on steps whose tops weren't found. The precursor's carbon has no sink in the model's main runs, so any that stays shuts the face, and limits the growth by assumption. A lack of deposition by the precursor alone, or a window's upper end, is therefore no sign that it's stable. In the other limit, if its carbon can also become graphite with no barrier, which may be too easy, the precursor alone first goes on depositing at 350 °C in rev-vdW-DF2. Only bare C atoms and chains become graphite, so any other fragments can jam the face, and delay that by over 100 K. RhO2 leaves as fast as its vapour pressure in the model allows at 350 °C in RPBE. That rate is an upper bound, and the pressure can be several powers of ten off, so any etching, onset or end of growth there is unsure.", "rev-vdW-DF2": 423.0, "r²SCAN+rVV10": 473.0, "optB88-vdW": 423.0}, {"member": "Rh(211)", "note": "With shared crowding, 673 K. At 275 °C rev-vdW-DF2 favours solid C after Rh(C2H4)2Cp, by 0.98 eV an atom; and RhO2 after O3, by 1.03 eV an atom. The model keeps such atoms on top, for another dose to remove, so a real film may be less pure, or that solid. In the model all sites are alike, and each fragment and top has the best place that was found, so on this face every site can act as the step's edge, and the terraces have no paths of their own. As the precursor lands, a ligand already lets go of much of its hold on the metal, so its binding includes that, and its first barriers aren't those of the whole molecule. Whether a search finds such a form is partly chance, and can make similar precursors' binding differ by over 2 eV. The precursor's carbon has no sink in the model's main runs, so any that stays shuts the face, and limits the growth by assumption. A lack of deposition by the precursor alone, or a window's upper end, is therefore no sign that it's stable. In the other limit, if its carbon can also become graphite with no barrier, which may be too easy, the precursor alone first goes on depositing at 325 °C in rev-vdW-DF2. Only bare C atoms and chains become graphite, so any other fragments can jam the face, and delay that by over 100 K. RhO2 leaves as fast as its vapour pressure in the model allows at 375 to 650 °C in RPBE. That rate is an upper bound, and the pressure can be several powers of ten off, so any etching, onset or end of growth there is unsure. At 150 °C in rev-vdW-DF2; 175 to 200 °C in r²SCAN+rVV10; 175 °C in optB88-vdW the cycles don't settle, but swing, and their mean is given. Such swings need the model's uniform layer, and may not be real. Up to 400 °C the film is etched as RhO2 in only some functionals (400 °C in RPBE), so that may be their error. At 400 °C that gas's vapour pressure is about 1e-16 Pa in rev-vdW-DF2, 1e-21 Pa in r²SCAN+rVV10, 1e-17 Pa in optB88-vdW and 1e-4 Pa in RPBE. In rev-vdW-DF2 at 50 to 100, 150 to 225 and 325 to 650 °C the cycles leave over 1.5 units of adsorbed oxide on each nm². It's crowded by its footprint, a rough rule on which the growth can depend strongly. Near or below the simulated amounts of O*, DFT's layers rebuild the face or react, so their saturation is unsure, and a real face may go on reacting.", "rev-vdW-DF2": 423.0, "r²SCAN+rVV10": 448.0, "optB88-vdW": 448.0, "RPBE": 473.0}], "agreement": {"margin": 25.0, "all methods but RPBE": {"on_each_member's_sign": {"agree": 3, "disagree": 0}, "on_each_pair's_order": {"agree": 0, "disagree": 0, "too_close_to_tell": 3}}, "all methods": {"on_each_member's_sign": {"agree": 3, "disagree": 0}, "on_each_pair's_order": {"agree": 0, "disagree": 0, "too_close_to_tell": 3}}, "r²SCAN+rVV10 against rev-vdW-DF2": {"on_each_member's_sign": {"agree": 3, "disagree": 0}, "on_each_pair's_order": {"agree": 0, "disagree": 0, "too_close_to_tell": 3}, "mean_difference": 33.3, "mean_absolute_difference_as_percent_of_the_mean_size": 8.0, "mean_absolute_difference_in_changes_between_members_as_percent_of_their_mean_size": null}, "optB88-vdW against rev-vdW-DF2": {"on_each_member's_sign": {"agree": 3, "disagree": 0}, "on_each_pair's_order": {"agree": 0, "disagree": 0, "too_close_to_tell": 3}, "mean_difference": 16.7, "mean_absolute_difference_as_percent_of_the_mean_size": 4.0, "mean_absolute_difference_in_changes_between_members_as_percent_of_their_mean_size": null}, "RPBE against rev-vdW-DF2": {"on_each_member's_sign": {"agree": 2, "disagree": 0}, "on_each_pair's_order": {"agree": 0, "disagree": 0, "too_close_to_tell": 1}, "mean_difference": 37.5, "mean_absolute_difference_as_percent_of_the_mean_size": 9.1, "mean_absolute_difference_in_changes_between_members_as_percent_of_their_mean_size": null}}}, {"quantity": "the lowest temperature at which one dose of the precursor by itself leaves a C atom a nm² in broken ligands, in K", "methods_and_checks": ["Our own mean-field simulations of thermal ALD on one face of the film, every 25 °C from 50 to 650 °C, with rate constants from plane-wave DFT: rev-vdW-DF2's structures and vibrations, and each functional's single points. Doses are 10 Pa of the precursor for 2 s and 100 Pa of each co-reactant for 10 s. optB88-vdW is close kin to rev-vdW-DF2, and RPBE has no dispersion, which can give a molecule a false barrier to landing. The model has only the film's own surface and buries free carbon only where a quantity says so, so it can miss the decomposition that ends a real window. It assumes that by-products never return, so that an uphill cycle can run, that a dose of Si or B limits itself, and that just one layer of a compound film can react in a cycle, and mixes freely. It also assumes that H and a co-reactant's own species don't crowd the precursor's, though in DFT's layers they do. Many windows rest on that, so a note gives rev-vdW-DF2's value with shared crowding where it differs. Each cycle has its own list of steps, whose choice can change a carbon-bearing precursor's growth hundreds of times, and decide whether there is any. A full layer can jam, since a step's products need their whole size in it, which can give a false lack of growth. Growth can be very sensitive to those sizes: making one residue 7% smaller cut one cycle's a hundredfold, and giving fragments that differ only in H their own sizes, in place of one, moved some onsets by over 200 K, in several functionals alike. Growth counts as the film's where it's near its composition, the precursor doesn't go on depositing with its residues, and no one foreign solid stays favoured, with over one atom a nm² of its foreign elements on the face, through all the doses (in unlimited growth, the precursor's) of the last cycle, or of most of the last ones where they swing. One usually is after some dose, so a real film may be impure. Growth doesn't count as self-limited where a longer dose of the precursor, or of a co-reactant with Al or Zn, was found to raise the deposit steeply, to several layers. All four functionals put every checked deposition from a halide, a carbonyl or RuO4 too far uphill, by about half of its enthalpy's mean size, so a lack of growth, or etching, may be false even where they agree. This model missed our pass mark against published processes (70% of each outcome right, and temperatures within 50 K, better than guessing their median and 75% in order). So did an earlier version, whose cases guided its changes. It ran at its own doses, on flat faces, and is fitted to no case, but wasn't built blind to any. Growth counted, self-limited or not, at any temperature that the paper tried, unless one foreign solid stayed favoured. The figures are rev-vdW-DF2's. Its new cases are too few for a pass. Of 6 processes that grew the metal, it grew it in 3, but all of those are just old cases with one more dose. In 6 that grew an oxide or a nitride, it grew no metal, but nothing else either. For 7 precursors, its temperatures of decomposition were a mean 219 K from the published ones (42% of the absolute temperature; +162 K with its sign), or 120 K (23%; +40 K) if their carbon can become graphite, against 85 K for guessing their median. Many of the published ones are only upper bounds, and one is disputed. On the old cases, which are no test of the changes, it grew the metal in 19 of the 24 that did (RPBE in 4, and rev-vdW-DF2 in 2 if every adsorbate crowds every other), and wrongly in 3 of the 11 that didn't. It was off by 78 K (16%; +58 K) in 18 lowest reported temperatures of growth, against 47 K for guessing, and by 267 K (50%; +255 K) in 8 of decomposition, or 126 K (24%; +37 K) with graphite, against 86 K. Temperatures outside 50 to 650 °C count as those ends, and without graphite 9 of the 15 precursors didn't decompose below 650 °C. Most of the processes that grew the metal burn the ligands of Ru, Rh or Ir, and none confirms the model's growth from a chloride, or of a silicide or an aluminide. The model also missed our pass mark on published processes for Co, Cu, Ni, Pt, W and four nitrides, with no silicide or aluminide among them. They were listed beforehand, but the model was then changed after runs on closely related cycles, and a few weren't calculated. In rev-vdW-DF2 it grew the metal in 13 of 15 that did (7 if every adsorbate crowds every other, and 4 in RPBE), though two of those were only a Cu precursor's own decomposition. The count stayed at 13 until more of nitrogen's steps were added, which made it 14, but that came after these results had been seen, so the gain is no test. It grew the metal in just 2 of 12 more that had been set aside as poorer tests. It grew a conducting nitride in 2 of 10 that did, and only from 450 °C. Of 28 that gave an oxide, another nitride or nothing, it wrongly grew the conductor in 11 (4 with that crowding), and nothing in 14. With O₂ or O₃ as the only co-reactant, all 12 processes of Co, Cu, Ni and W really gave oxides, but it gave the metal in 7. It was off by a mean 122 K (23% of the absolute temperature; +89 K with its sign) in 11 lowest reported temperatures of growth, most of all on the nitrides, against 79 K for guessing their median. In 11 temperatures of decomposition, many only bounds and none on Cu or Ni, it was off by 264 K (51%; +264 K), or 135 K (26%; +84 K) with graphite, against 66 K. Those figures count as 650 °C the 2 that didn't grow below that, and the 7 that didn't decompose (1 with graphite)."], "members": [{"member": "Rh(100)", "note": "Perhaps lower in rev-vdW-DF2, r²SCAN+rVV10 and optB88-vdW. As the precursor lands, a ligand already lets go of much of its hold on the metal, so its binding includes that, and its first barriers aren't those of the whole molecule. Whether a search finds such a form is partly chance, and can make similar precursors' binding differ by over 2 eV. The precursor's carbon has no sink in the model's main runs, so any that stays shuts the face, and limits the growth by assumption. A lack of deposition by the precursor alone, or a window's upper end, is therefore no sign that it's stable. In the other limit, if its carbon can also become graphite with no barrier, which may be too easy, the precursor alone first goes on depositing at 225 °C in rev-vdW-DF2. Only bare C atoms and chains become graphite, so any other fragments can jam the face, and delay that by over 100 K.", "rev-vdW-DF2": 323.0, "r²SCAN+rVV10": 323.0, "optB88-vdW": 323.0, "RPBE": 373.0}, {"member": "Rh(111)", "note": "None up to 923 K in RPBE. Perhaps lower in rev-vdW-DF2, r²SCAN+rVV10 and optB88-vdW. Its outcome depends on steps whose tops weren't found. The precursor's carbon has no sink in the model's main runs, so any that stays shuts the face, and limits the growth by assumption. A lack of deposition by the precursor alone, or a window's upper end, is therefore no sign that it's stable. In the other limit, if its carbon can also become graphite with no barrier, which may be too easy, the precursor alone first goes on depositing at 350 °C in rev-vdW-DF2. Only bare C atoms and chains become graphite, so any other fragments can jam the face, and delay that by over 100 K.", "rev-vdW-DF2": 323.0, "r²SCAN+rVV10": 323.0, "optB88-vdW": 323.0}, {"member": "Rh(211)", "note": "Perhaps lower in rev-vdW-DF2, r²SCAN+rVV10, optB88-vdW and RPBE. In the model all sites are alike, and each fragment and top has the best place that was found, so on this face every site can act as the step's edge, and the terraces have no paths of their own. As the precursor lands, a ligand already lets go of much of its hold on the metal, so its binding includes that, and its first barriers aren't those of the whole molecule. Whether a search finds such a form is partly chance, and can make similar precursors' binding differ by over 2 eV. The precursor's carbon has no sink in the model's main runs, so any that stays shuts the face, and limits the growth by assumption. A lack of deposition by the precursor alone, or a window's upper end, is therefore no sign that it's stable. In the other limit, if its carbon can also become graphite with no barrier, which may be too easy, the precursor alone first goes on depositing at 325 °C in rev-vdW-DF2. Only bare C atoms and chains become graphite, so any other fragments can jam the face, and delay that by over 100 K.", "rev-vdW-DF2": 323.0, "r²SCAN+rVV10": 323.0, "optB88-vdW": 323.0, "RPBE": 323.0}], "agreement": {"margin": 25.0, "all methods but RPBE": {"on_each_member's_sign": {"agree": 3, "disagree": 0}, "on_each_pair's_order": {"agree": 0, "disagree": 0, "too_close_to_tell": 3}}, "all methods": {"on_each_member's_sign": {"agree": 3, "disagree": 0}, "on_each_pair's_order": {"agree": 0, "disagree": 0, "too_close_to_tell": 3}}, "r²SCAN+rVV10 against rev-vdW-DF2": {"on_each_member's_sign": {"agree": 3, "disagree": 0}, "on_each_pair's_order": {"agree": 0, "disagree": 0, "too_close_to_tell": 3}, "mean_difference": 0.0, "mean_absolute_difference_as_percent_of_the_mean_size": 0.0, "mean_absolute_difference_in_changes_between_members_as_percent_of_their_mean_size": null}, "optB88-vdW against rev-vdW-DF2": {"on_each_member's_sign": {"agree": 3, "disagree": 0}, "on_each_pair's_order": {"agree": 0, "disagree": 0, "too_close_to_tell": 3}, "mean_difference": 0.0, "mean_absolute_difference_as_percent_of_the_mean_size": 0.0, "mean_absolute_difference_in_changes_between_members_as_percent_of_their_mean_size": null}, "RPBE against rev-vdW-DF2": {"on_each_member's_sign": {"agree": 2, "disagree": 0}, "on_each_pair's_order": {"agree": 0, "disagree": 0, "too_close_to_tell": 1}, "mean_difference": 25.0, "mean_absolute_difference_as_percent_of_the_mean_size": 7.7, "mean_absolute_difference_in_changes_between_members_as_percent_of_their_mean_size": null}}}, {"quantity": "the lowest temperature at which the precursor by itself goes on depositing if its carbon can also become graphite with no barrier, in K", "methods_and_checks": ["Our own mean-field simulations of thermal ALD on one face of the film, every 25 °C from 50 to 650 °C, with rate constants from plane-wave DFT: rev-vdW-DF2's structures and vibrations, and each functional's single points. Doses are 10 Pa of the precursor for 2 s and 100 Pa of each co-reactant for 10 s. optB88-vdW is close kin to rev-vdW-DF2, and RPBE has no dispersion, which can give a molecule a false barrier to landing. The model has only the film's own surface and buries free carbon only where a quantity says so, so it can miss the decomposition that ends a real window. It assumes that by-products never return, so that an uphill cycle can run, that a dose of Si or B limits itself, and that just one layer of a compound film can react in a cycle, and mixes freely. It also assumes that H and a co-reactant's own species don't crowd the precursor's, though in DFT's layers they do. Many windows rest on that, so a note gives rev-vdW-DF2's value with shared crowding where it differs. Each cycle has its own list of steps, whose choice can change a carbon-bearing precursor's growth hundreds of times, and decide whether there is any. A full layer can jam, since a step's products need their whole size in it, which can give a false lack of growth. Growth can be very sensitive to those sizes: making one residue 7% smaller cut one cycle's a hundredfold, and giving fragments that differ only in H their own sizes, in place of one, moved some onsets by over 200 K, in several functionals alike. Growth counts as the film's where it's near its composition, the precursor doesn't go on depositing with its residues, and no one foreign solid stays favoured, with over one atom a nm² of its foreign elements on the face, through all the doses (in unlimited growth, the precursor's) of the last cycle, or of most of the last ones where they swing. One usually is after some dose, so a real film may be impure. Growth doesn't count as self-limited where a longer dose of the precursor, or of a co-reactant with Al or Zn, was found to raise the deposit steeply, to several layers. All four functionals put every checked deposition from a halide, a carbonyl or RuO4 too far uphill, by about half of its enthalpy's mean size, so a lack of growth, or etching, may be false even where they agree. This model missed our pass mark against published processes (70% of each outcome right, and temperatures within 50 K, better than guessing their median and 75% in order). So did an earlier version, whose cases guided its changes. It ran at its own doses, on flat faces, and is fitted to no case, but wasn't built blind to any. Growth counted, self-limited or not, at any temperature that the paper tried, unless one foreign solid stayed favoured. The figures are rev-vdW-DF2's. Its new cases are too few for a pass. Of 6 processes that grew the metal, it grew it in 3, but all of those are just old cases with one more dose. In 6 that grew an oxide or a nitride, it grew no metal, but nothing else either. For 7 precursors, its temperatures of decomposition were a mean 219 K from the published ones (42% of the absolute temperature; +162 K with its sign), or 120 K (23%; +40 K) if their carbon can become graphite, against 85 K for guessing their median. Many of the published ones are only upper bounds, and one is disputed. On the old cases, which are no test of the changes, it grew the metal in 19 of the 24 that did (RPBE in 4, and rev-vdW-DF2 in 2 if every adsorbate crowds every other), and wrongly in 3 of the 11 that didn't. It was off by 78 K (16%; +58 K) in 18 lowest reported temperatures of growth, against 47 K for guessing, and by 267 K (50%; +255 K) in 8 of decomposition, or 126 K (24%; +37 K) with graphite, against 86 K. Temperatures outside 50 to 650 °C count as those ends, and without graphite 9 of the 15 precursors didn't decompose below 650 °C. Most of the processes that grew the metal burn the ligands of Ru, Rh or Ir, and none confirms the model's growth from a chloride, or of a silicide or an aluminide. The model also missed our pass mark on published processes for Co, Cu, Ni, Pt, W and four nitrides, with no silicide or aluminide among them. They were listed beforehand, but the model was then changed after runs on closely related cycles, and a few weren't calculated. In rev-vdW-DF2 it grew the metal in 13 of 15 that did (7 if every adsorbate crowds every other, and 4 in RPBE), though two of those were only a Cu precursor's own decomposition. The count stayed at 13 until more of nitrogen's steps were added, which made it 14, but that came after these results had been seen, so the gain is no test. It grew the metal in just 2 of 12 more that had been set aside as poorer tests. It grew a conducting nitride in 2 of 10 that did, and only from 450 °C. Of 28 that gave an oxide, another nitride or nothing, it wrongly grew the conductor in 11 (4 with that crowding), and nothing in 14. With O₂ or O₃ as the only co-reactant, all 12 processes of Co, Cu, Ni and W really gave oxides, but it gave the metal in 7. It was off by a mean 122 K (23% of the absolute temperature; +89 K with its sign) in 11 lowest reported temperatures of growth, most of all on the nitrides, against 79 K for guessing their median. In 11 temperatures of decomposition, many only bounds and none on Cu or Ni, it was off by 264 K (51%; +264 K), or 135 K (26%; +84 K) with graphite, against 66 K. Those figures count as 650 °C the 2 that didn't grow below that, and the 7 that didn't decompose (1 with graphite)."], "members": [{"member": "Rh(100)", "note": "With shared crowding, 473 K. As the precursor lands, a ligand already lets go of much of its hold on the metal, so its binding includes that, and its first barriers aren't those of the whole molecule. Whether a search finds such a form is partly chance, and can make similar precursors' binding differ by over 2 eV. The precursor's carbon has no sink in the model's main runs, so any that stays shuts the face, and limits the growth by assumption. A lack of deposition by the precursor alone, or a window's upper end, is therefore no sign that it's stable. In the other limit, if its carbon can also become graphite with no barrier, which may be too easy, the precursor alone first goes on depositing at 225 °C in rev-vdW-DF2. Only bare C atoms and chains become graphite, so any other fragments can jam the face, and delay that by over 100 K.", "rev-vdW-DF2": 498.0, "r²SCAN+rVV10": 523.0, "optB88-vdW": 448.0, "RPBE": 473.0}, {"member": "Rh(111)", "note": "No temperature can be given in RPBE. Its outcome depends on steps whose tops weren't found. The precursor's carbon has no sink in the model's main runs, so any that stays shuts the face, and limits the growth by assumption. A lack of deposition by the precursor alone, or a window's upper end, is therefore no sign that it's stable. In the other limit, if its carbon can also become graphite with no barrier, which may be too easy, the precursor alone first goes on depositing at 350 °C in rev-vdW-DF2. Only bare C atoms and chains become graphite, so any other fragments can jam the face, and delay that by over 100 K.", "rev-vdW-DF2": 623.0, "r²SCAN+rVV10": 648.0, "optB88-vdW": 648.0}, {"member": "Rh(211)", "note": "With shared crowding, 473 K. In the model all sites are alike, and each fragment and top has the best place that was found, so on this face every site can act as the step's edge, and the terraces have no paths of their own. As the precursor lands, a ligand already lets go of much of its hold on the metal, so its binding includes that, and its first barriers aren't those of the whole molecule. Whether a search finds such a form is partly chance, and can make similar precursors' binding differ by over 2 eV. The precursor's carbon has no sink in the model's main runs, so any that stays shuts the face, and limits the growth by assumption. A lack of deposition by the precursor alone, or a window's upper end, is therefore no sign that it's stable. In the other limit, if its carbon can also become graphite with no barrier, which may be too easy, the precursor alone first goes on depositing at 325 °C in rev-vdW-DF2. Only bare C atoms and chains become graphite, so any other fragments can jam the face, and delay that by over 100 K.", "rev-vdW-DF2": 598.0, "r²SCAN+rVV10": 648.0, "optB88-vdW": 623.0, "RPBE": 448.0}], "agreement": {"margin": 25.0, "all methods but RPBE": {"on_each_member's_sign": {"agree": 3, "disagree": 0}, "on_each_pair's_order": {"agree": 2, "disagree": 0, "too_close_to_tell": 1}}, "all methods": {"on_each_member's_sign": {"agree": 3, "disagree": 0}, "on_each_pair's_order": {"agree": 1, "disagree": 0, "too_close_to_tell": 2}}, "r²SCAN+rVV10 against rev-vdW-DF2": {"on_each_member's_sign": {"agree": 3, "disagree": 0}, "on_each_pair's_order": {"agree": 2, "disagree": 0, "too_close_to_tell": 1}, "mean_difference": 33.3, "mean_absolute_difference_as_percent_of_the_mean_size": 5.8, "mean_absolute_difference_in_changes_between_members_as_percent_of_their_mean_size": 20.0}, "optB88-vdW against rev-vdW-DF2": {"on_each_member's_sign": {"agree": 3, "disagree": 0}, "on_each_pair's_order": {"agree": 2, "disagree": 0, "too_close_to_tell": 1}, "mean_difference": 0.0, "mean_absolute_difference_as_percent_of_the_mean_size": 5.8, "mean_absolute_difference_in_changes_between_members_as_percent_of_their_mean_size": 60.0}, "RPBE against rev-vdW-DF2": {"on_each_member's_sign": {"agree": 2, "disagree": 0}, "on_each_pair's_order": {"agree": 0, "disagree": 0, "too_close_to_tell": 1}, "mean_difference": -87.5, "mean_absolute_difference_as_percent_of_the_mean_size": 16.0, "mean_absolute_difference_in_changes_between_members_as_percent_of_their_mean_size": 125.0}}}, {"quantity": "the width of the film's window of self-limited growth up to 400 °C, in K (25 for each temperature in it)", "methods_and_checks": ["Our own mean-field simulations of thermal ALD on one face of the film, every 25 °C from 50 to 650 °C, with rate constants from plane-wave DFT: rev-vdW-DF2's structures and vibrations, and each functional's single points. Doses are 10 Pa of the precursor for 2 s and 100 Pa of each co-reactant for 10 s. optB88-vdW is close kin to rev-vdW-DF2, and RPBE has no dispersion, which can give a molecule a false barrier to landing. The model has only the film's own surface and buries free carbon only where a quantity says so, so it can miss the decomposition that ends a real window. It assumes that by-products never return, so that an uphill cycle can run, that a dose of Si or B limits itself, and that just one layer of a compound film can react in a cycle, and mixes freely. It also assumes that H and a co-reactant's own species don't crowd the precursor's, though in DFT's layers they do. Many windows rest on that, so a note gives rev-vdW-DF2's value with shared crowding where it differs. Each cycle has its own list of steps, whose choice can change a carbon-bearing precursor's growth hundreds of times, and decide whether there is any. A full layer can jam, since a step's products need their whole size in it, which can give a false lack of growth. Growth can be very sensitive to those sizes: making one residue 7% smaller cut one cycle's a hundredfold, and giving fragments that differ only in H their own sizes, in place of one, moved some onsets by over 200 K, in several functionals alike. Growth counts as the film's where it's near its composition, the precursor doesn't go on depositing with its residues, and no one foreign solid stays favoured, with over one atom a nm² of its foreign elements on the face, through all the doses (in unlimited growth, the precursor's) of the last cycle, or of most of the last ones where they swing. One usually is after some dose, so a real film may be impure. Growth doesn't count as self-limited where a longer dose of the precursor, or of a co-reactant with Al or Zn, was found to raise the deposit steeply, to several layers. All four functionals put every checked deposition from a halide, a carbonyl or RuO4 too far uphill, by about half of its enthalpy's mean size, so a lack of growth, or etching, may be false even where they agree. This model missed our pass mark against published processes (70% of each outcome right, and temperatures within 50 K, better than guessing their median and 75% in order). So did an earlier version, whose cases guided its changes. It ran at its own doses, on flat faces, and is fitted to no case, but wasn't built blind to any. Growth counted, self-limited or not, at any temperature that the paper tried, unless one foreign solid stayed favoured. The figures are rev-vdW-DF2's. Its new cases are too few for a pass. Of 6 processes that grew the metal, it grew it in 3, but all of those are just old cases with one more dose. In 6 that grew an oxide or a nitride, it grew no metal, but nothing else either. For 7 precursors, its temperatures of decomposition were a mean 219 K from the published ones (42% of the absolute temperature; +162 K with its sign), or 120 K (23%; +40 K) if their carbon can become graphite, against 85 K for guessing their median. Many of the published ones are only upper bounds, and one is disputed. On the old cases, which are no test of the changes, it grew the metal in 19 of the 24 that did (RPBE in 4, and rev-vdW-DF2 in 2 if every adsorbate crowds every other), and wrongly in 3 of the 11 that didn't. It was off by 78 K (16%; +58 K) in 18 lowest reported temperatures of growth, against 47 K for guessing, and by 267 K (50%; +255 K) in 8 of decomposition, or 126 K (24%; +37 K) with graphite, against 86 K. Temperatures outside 50 to 650 °C count as those ends, and without graphite 9 of the 15 precursors didn't decompose below 650 °C. Most of the processes that grew the metal burn the ligands of Ru, Rh or Ir, and none confirms the model's growth from a chloride, or of a silicide or an aluminide. The model also missed our pass mark on published processes for Co, Cu, Ni, Pt, W and four nitrides, with no silicide or aluminide among them. They were listed beforehand, but the model was then changed after runs on closely related cycles, and a few weren't calculated. In rev-vdW-DF2 it grew the metal in 13 of 15 that did (7 if every adsorbate crowds every other, and 4 in RPBE), though two of those were only a Cu precursor's own decomposition. The count stayed at 13 until more of nitrogen's steps were added, which made it 14, but that came after these results had been seen, so the gain is no test. It grew the metal in just 2 of 12 more that had been set aside as poorer tests. It grew a conducting nitride in 2 of 10 that did, and only from 450 °C. Of 28 that gave an oxide, another nitride or nothing, it wrongly grew the conductor in 11 (4 with that crowding), and nothing in 14. With O₂ or O₃ as the only co-reactant, all 12 processes of Co, Cu, Ni and W really gave oxides, but it gave the metal in 7. It was off by a mean 122 K (23% of the absolute temperature; +89 K with its sign) in 11 lowest reported temperatures of growth, most of all on the nitrides, against 79 K for guessing their median. In 11 temperatures of decomposition, many only bounds and none on Cu or Ni, it was off by 264 K (51%; +264 K), or 135 K (26%; +84 K) with graphite, against 66 K. Those figures count as 650 °C the 2 that didn't grow below that, and the 7 that didn't decompose (1 with graphite)."], "members": [{"member": "Rh(100)", "note": "With shared crowding, 50 K. The precursor's own deposition leaves 125 K of rev-vdW-DF2's window if its carbon can also become graphite with no barrier. At 275 °C rev-vdW-DF2 favours solid C after Rh(C2H4)2Cp, by 0.68 eV an atom; and RhO2 after O3, by 0.46 eV an atom. The model keeps such atoms on top, for another dose to remove, so a real film may be less pure, or that solid. As the precursor lands, a ligand already lets go of much of its hold on the metal, so its binding includes that, and its first barriers aren't those of the whole molecule. Whether a search finds such a form is partly chance, and can make similar precursors' binding differ by over 2 eV. The precursor's carbon has no sink in the model's main runs, so any that stays shuts the face, and limits the growth by assumption. A lack of deposition by the precursor alone, or a window's upper end, is therefore no sign that it's stable. In the other limit, if its carbon can also become graphite with no barrier, which may be too easy, the precursor alone first goes on depositing at 225 °C in rev-vdW-DF2. Only bare C atoms and chains become graphite, so any other fragments can jam the face, and delay that by over 100 K. RhO2 leaves as fast as its vapour pressure in the model allows at 350 to 450 °C in RPBE. That rate is an upper bound, and the pressure can be several powers of ten off, so any etching, onset or end of growth there is unsure. Up to 400 °C the film is etched as RhO2 in only some functionals (400 °C in RPBE), so that may be their error. At 400 °C that gas's vapour pressure is about 1e-16 Pa in rev-vdW-DF2, 1e-21 Pa in r²SCAN+rVV10, 1e-17 Pa in optB88-vdW and 1e-4 Pa in RPBE. Near or below the simulated amounts of O*, DFT's layers rebuild the face or react, so their saturation is unsure, and a real face may go on reacting.", "rev-vdW-DF2": 300.0, "r²SCAN+rVV10": 275.0, "optB88-vdW": 275.0, "RPBE": 250.0}, {"member": "Rh(111)", "note": "With shared crowding, 0 K. The precursor's own deposition leaves 225 K of rev-vdW-DF2's window if its carbon can also become graphite with no barrier. At 275 °C rev-vdW-DF2 favours solid C after Rh(C2H4)2Cp, by 0.69 eV an atom; and RhO2 after O3, by 1.21 eV an atom. The model keeps such atoms on top, for another dose to remove, so a real film may be less pure, or that solid. Its outcome depends on steps whose tops weren't found. The precursor's carbon has no sink in the model's main runs, so any that stays shuts the face, and limits the growth by assumption. A lack of deposition by the precursor alone, or a window's upper end, is therefore no sign that it's stable. In the other limit, if its carbon can also become graphite with no barrier, which may be too easy, the precursor alone first goes on depositing at 350 °C in rev-vdW-DF2. Only bare C atoms and chains become graphite, so any other fragments can jam the face, and delay that by over 100 K. RhO2 leaves as fast as its vapour pressure in the model allows at 350 °C in RPBE. That rate is an upper bound, and the pressure can be several powers of ten off, so any etching, onset or end of growth there is unsure.", "rev-vdW-DF2": 275.0, "r²SCAN+rVV10": 225.0, "optB88-vdW": 275.0, "RPBE": 0.0}, {"member": "Rh(211)", "note": "With shared crowding, 25 K. The precursor's own deposition leaves 175 K of rev-vdW-DF2's window if its carbon can also become graphite with no barrier. At 275 °C rev-vdW-DF2 favours solid C after Rh(C2H4)2Cp, by 0.98 eV an atom; and RhO2 after O3, by 1.03 eV an atom. The model keeps such atoms on top, for another dose to remove, so a real film may be less pure, or that solid. In the model all sites are alike, and each fragment and top has the best place that was found, so on this face every site can act as the step's edge, and the terraces have no paths of their own. As the precursor lands, a ligand already lets go of much of its hold on the metal, so its binding includes that, and its first barriers aren't those of the whole molecule. Whether a search finds such a form is partly chance, and can make similar precursors' binding differ by over 2 eV. The precursor's carbon has no sink in the model's main runs, so any that stays shuts the face, and limits the growth by assumption. A lack of deposition by the precursor alone, or a window's upper end, is therefore no sign that it's stable. In the other limit, if its carbon can also become graphite with no barrier, which may be too easy, the precursor alone first goes on depositing at 325 °C in rev-vdW-DF2. Only bare C atoms and chains become graphite, so any other fragments can jam the face, and delay that by over 100 K. RhO2 leaves as fast as its vapour pressure in the model allows at 375 to 650 °C in RPBE. That rate is an upper bound, and the pressure can be several powers of ten off, so any etching, onset or end of growth there is unsure. At 150 °C in rev-vdW-DF2; 175 to 200 °C in r²SCAN+rVV10; 175 °C in optB88-vdW the cycles don't settle, but swing, and their mean is given. Such swings need the model's uniform layer, and may not be real. Up to 400 °C the film is etched as RhO2 in only some functionals (400 °C in RPBE), so that may be their error. At 400 °C that gas's vapour pressure is about 1e-16 Pa in rev-vdW-DF2, 1e-21 Pa in r²SCAN+rVV10, 1e-17 Pa in optB88-vdW and 1e-4 Pa in RPBE. In rev-vdW-DF2 at 50 to 100, 150 to 225 and 325 to 650 °C the cycles leave over 1.5 units of adsorbed oxide on each nm². It's crowded by its footprint, a rough rule on which the growth can depend strongly. Near or below the simulated amounts of O*, DFT's layers rebuild the face or react, so their saturation is unsure, and a real face may go on reacting.", "rev-vdW-DF2": 275.0, "r²SCAN+rVV10": 250.0, "optB88-vdW": 250.0, "RPBE": 200.0}], "agreement": {"margin": 25.0, "all methods but RPBE": {"on_each_member's_sign": {"agree": 3, "disagree": 0}, "on_each_pair's_order": {"agree": 0, "disagree": 0, "too_close_to_tell": 3}}, "all methods": {"on_each_member's_sign": {"agree": 2, "disagree": 0, "too_close_to_tell": 1}, "on_each_pair's_order": {"agree": 0, "disagree": 0, "too_close_to_tell": 3}}, "r²SCAN+rVV10 against rev-vdW-DF2": {"on_each_member's_sign": {"agree": 3, "disagree": 0}, "on_each_pair's_order": {"agree": 0, "disagree": 0, "too_close_to_tell": 3}, "mean_difference": -33.3, "mean_absolute_difference_as_percent_of_the_mean_size": 11.8, "mean_absolute_difference_in_changes_between_members_as_percent_of_their_mean_size": null}, "optB88-vdW against rev-vdW-DF2": {"on_each_member's_sign": {"agree": 3, "disagree": 0}, "on_each_pair's_order": {"agree": 0, "disagree": 0, "too_close_to_tell": 3}, "mean_difference": -16.7, "mean_absolute_difference_as_percent_of_the_mean_size": 5.9, "mean_absolute_difference_in_changes_between_members_as_percent_of_their_mean_size": null}, "RPBE against rev-vdW-DF2": {"on_each_member's_sign": {"agree": 2, "disagree": 0, "too_close_to_tell": 1}, "on_each_pair's_order": {"agree": 0, "disagree": 0, "too_close_to_tell": 3}, "mean_difference": -133.0, "mean_absolute_difference_as_percent_of_the_mean_size": 47.1, "mean_absolute_difference_in_changes_between_members_as_percent_of_their_mean_size": null}}}]}